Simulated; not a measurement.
{"formula": "CaB4Se7", "space_group": "Pmn2_1", "property": "effective masses", "method": {"name": "r²SCAN without spin–orbit coupling or phonons, as the bare bands' conductivity masses, averaged over each edge's carriers at 300 K", "program": "The DFT code and BoltzTraP2 26.3.1", "known_error": "In our tests against HSE06 with spin–orbit coupling, r²SCAN's mean masses were 8% off for the electrons of 12 semiconductors and 13% off for the holes of nine, which were mostly too light."}, "notes": ["A carrier's mass is the harmonic mean over directions.", "The distance to the next band is the least at one k-point, among the states within 0.1 eV of the edge.", "Coordinates of k are in the reciprocal axes of the conventional cell.", "The remaining notes are on the crystal's structure and ground state.", "The gap in r²SCAN is typically 20 to 30% too narrow, by our tests."], "caution": "The crystal's structure or ground state is in some doubt; see the notes after the results.", "structure": {"cell": {"a": 14.023, "b": 5.832, "c": 5.645}, "sites": [["Ca", "2a", 0, 0.1398, 0], ["B", "4b", 0.1236, 0.6678, 0.314], ["B", "4b", 0.2481, 0.1718, 0.3305], ["Se", "2a", 0, 0.8234, 0.4359], ["Se", "4b", 0.1235, 0.7125, -0.0484], ["Se", "4b", 0.1229, 0.3299, 0.414], ["Se", "4b", 0.2434, 0.8333, 0.4508]], "relaxed_in": "r²SCAN", "starting_structure": "a guess, made by putting other elements into a known structure and scaling its cell"}, "values": {"electron_mass_mₑ": 0.65, "electron_masses_by_direction_mₑ": {"along a": 0.29, "along c": 1.2, "along b": 4.3}, "electron_density_of_states_mass_mₑ": 1.6, "effective_density_of_conduction_states_at_300_K_per_cm3": 4.9e+19, "conduction_bottom_at": "near k = (0, 0.13, 0)", "distance_to_the_next_conduction_band_eV": 0.1, "hole_mass_mₑ": 1.5, "hole_masses_by_direction_mₑ": {"along c": 0.74, "along b": 1.9, "along a": 5.5}, "hole_density_of_states_mass_mₑ": 3.1, "effective_density_of_valence_states_at_300_K_per_cm3": 1.4e+20, "valence_top_at": "Γ", "distance_to_the_next_valence_band_eV": 0.0}, "ground_state": {"method": "r²SCAN", "program": "dft", "energy_above_hull_meV_per_atom": 83, "magnetic_order": "none"}, "notes_on_the_results": {"notes": ["The remaining notes are on the crystal's structure and ground state.", "The crystal's relaxation moved far from the starting structure."]}, "run_times": {"this_property": ["r²SCAN single point with band energies, 6 runs (24 atoms, 24 k-points): from 18 s (bands at 33 k-points) to 2.8 min (bands at 320 k-points) on 16 vCPUs (AMD EPYC), summing to 8.5 min.", "r²SCAN single point with band energies (24 atoms, 24 k-points, bands at 1 k-point): 19 s on 4 vCPUs (AMD EPYC).", "BoltzTraP2, band interpolation and Boltzmann transport (24 atoms, 9 bands, 684 irreducible k-points): 13 s on 4 vCPUs (Intel Xeon).", "Together these used 2.3 vCPU-hours."]}}